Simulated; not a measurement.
{"subject": "Diffusion of Al in place of Co, with one Co vacancy, along the Σ11 (113)[1-10] symmetric tilt boundary of CoSi2 (fluorite)", "series": ["Vacancies, alone or with a guest, diffusing along the Σ11 (113)[1-10] symmetric tilt boundary of CoSi2 (fluorite), in which the moving element changes", "Diffusion of Al in place of Co, with one Co vacancy, along grain boundaries of CoSi2 (fluorite), in which the boundary changes"], "method": "Plane-wave PAW r²SCAN, at a cutoff of 510 eV, with no spin–orbit coupling, zero-point energy, tunnelling or entropy. The periodic cell has 180 sites and one defect, 8.4 Å from its images. Its size is fixed, as are the atoms at its second boundary, 12.1 Å away. The perfect crystal's cell has 96 sites, and meshes that are about as dense. A learned potential proposed the defect's forms and the hops between them, some of several atoms at once, within about 4.5 Å of the boundary. An optimiser of ours then relaxed on r²SCAN's forces the forms that might be lowest, and the forms and saddles of the lowest routes, aiming at 0.03 eV/Å, on 4 k-points and with a Gaussian smearing of 0.25 eV. Those runs had no spin. It passed by those of the host's hops that the potential, corrected by the case's DFT results, put about 0.3 eV or more under their route's top. For some lesser hop it found only a path that stays under the route's top, and no saddle. Hops in which atoms pass from site to site in a ring round the cell, or that take an antisite about half its width from the rest of the defect, were left out. Each relaxed hop was traced from end to end, in steps that move no atom by more than about 1 Å, so a short one may have no points but its ends and its top. No frequencies were calculated. Each energy is a single point on 25 k-points, with a search for lower electronic states, extrapolated from a smearing of 0.15 eV. There the program solves a few k-points and interpolates to the rest, and the search's trials take a coarser mesh. The other methods are such single points on r²SCAN's deciding structures, on 25 k-points, scaled to their own volume of CoSi2: PBEsol (390 eV, lengths × 0.9993) and RPBE (390 eV, lengths × 1.0144). Lengths, charges and moments are r²SCAN's. A route is a chain of hops that carries Al on without end, at least partly along the named direction, and its migration barrier is its highest point over that defect's lowest form. A guest and its vacancy or extra atom travel together, within about half the cell's width, so routes on which they part are left out. Of the host's atoms only Co was sent from site to site, so forms and routes with antisites weren't sought, though any that turned up count. They could raise or lower the barrier. Each migration barrier counts from the lowest state in its own cell, so where the boundary binds the mover it can have a higher one than the crystal and still carry more.", "known_errors": "In random cases without a gap, a second search, twice as hard and on another potential, changed the easiest direction's value by 0.03 eV on average (2% of the mean value), and by over 0.1 eV in 4 of 32, and the other direction's by 0.02 eV on average (1% of the mean value), and by over 0.1 eV in 3 of 32. In tests, mostly of metals' grain boundaries, a new search in a cell of about twice the area changed the easiest direction's value by 0.15 eV on average (8% of the mean value), and by over 0.1 eV in 7 of 12, and the other direction's by 0.13 eV on average (6% of the mean value), and by over 0.1 eV in 3 of 11. One ordered boundary or interface at 0 K isn't a real one, which is more disordered and has many routes. ", "lab_check": "Too few measurements could be compared to pass or fail our migration barriers in conducting compounds. The mean error of r²SCAN was 1.56 eV for 3 loosely measured activation energies of guests in films of TiN (205% of their size, with all of ours too high). Such measurements disagree widely, and a film may have open gaps between its grains.", "clean_boundary": {"method": "r²SCAN", "crystal": "fluorite", "sigma": 11, "disorientation_deg": 50.48, "energy_J_m2": 1.024, "excess_volume_A": 0.06, "roomiest_hole_radius_A": 2.29, "roomiest_hole_radius_in_the_bulk_A": 2.3, "repeat_in_coincidence_cells": 2, "found_by": "A search of 2,272 trials on interatomic potentials, ranked by the learned PET-MAD, varied the grains' slide, the boundary's number of atoms and its repeat, at the crystal's composition. r²SCAN relaxed the lowest candidates, and this is the lowest of those that ended soundly, or the simplest that ties with it."}, "doubts": ["At the boundary a lone Co vacancy's lowest route passes through antisites in r²SCAN. Those weren't sought systematically beside the guest, so the guest's barrier may be too high, and its values don't compare with that vacancy's.", "Some of these results are doubtful; see the notes after them."], "in_the_perfect_crystal": [{"defect": "Al in place of Co, with one Co vacancy", "searched": {"PET-MAD": {"starts": 108, "forms": 57, "paths": 178}, "r²SCAN": {"forms": 3, "paths": 3}}, "forms": [{"form": "A", "Al": {"neighbours_A": {"Co": [2.35, 2.35], "Si": [2.49, 2.57, 2.57, 2.61, 2.72, 2.89, 2.89]}, "next_atom_beyond_those_A": 3.47, "Voronoi_volume_A3": 15.7, "from_the_nearest_Co_site_A": 2.07, "Bader_charge_e": 2.04}, "antisites": ["Al on Si, 2.3 Å from the empty site", "Si on Co, 3.8 Å from the empty site"], "element_of_the_empty_site": "Co", "emptiest_Co_site_before_it_was_emptied": {"neighbours_A": {"Si": [2.3, 2.3, 2.3, 2.3, 2.3, 2.3, 2.3, 2.3]}, "next_atom_beyond_those_A": 3.76, "Voronoi_volume_A3": 10.6}, "nearest_atom_to_that_site_now_A": 0.03, "Al_to_that_A": 2.47, "host_atoms_well_off_their_sites": 1, "over_the_lowest_form_eV": {"r²SCAN": 0.0}}, {"form": "B", "Al": {"neighbours_A": {"Si": [2.47, 2.47, 2.47, 2.48, 2.49, 2.49, 2.5, 2.5]}, "next_atom_beyond_those_A": 3.68, "Voronoi_volume_A3": 13.3, "from_the_nearest_Co_site_A": 0.04, "Bader_charge_e": 1.9}, "emptiest_Co_site_before_it_was_emptied": {"neighbours_A": {"Si": [2.3, 2.3, 2.3, 2.3, 2.3, 2.3, 2.3, 2.3]}, "next_atom_beyond_those_A": 3.76, "Voronoi_volume_A3": 10.6}, "nearest_atom_to_that_site_now_A": 2.03, "Al_to_that_A": 3.72, "over_the_lowest_form_eV": {"r²SCAN": 0.59}}, {"form": "C", "Al": {"neighbours_A": {"Co": [2.43, 2.45, 2.49], "Si": [2.44, 2.53, 2.53]}, "next_atom_beyond_those_A": 2.87, "Voronoi_volume_A3": 15.5, "from_the_nearest_Co_site_A": 1.88, "Bader_charge_e": 2.03}, "antisites": ["Al on Si, 2.3 Å from the empty site", "Co on Si, 2.3 Å from the empty site", "Si on Co, 3.8 Å from the empty site", "Si on Co, 3.8 Å from the empty site"], "element_of_the_empty_site": "Co", "emptiest_Co_site_before_it_was_emptied": {"neighbours_A": {"Si": [2.3, 2.3, 2.3, 2.3, 2.3, 2.3, 2.3, 2.3]}, "next_atom_beyond_those_A": 3.76, "Voronoi_volume_A3": 10.6}, "nearest_atom_to_that_site_now_A": 0.08, "Al_to_that_A": 2.5, "host_atoms_well_off_their_sites": 3, "over_the_lowest_form_eV": {"r²SCAN": 1.81}}], "main_hops": [{"hop": 1, "between_forms": ["B", "C"], "atoms_that_move_A": [["Co", 2.24], ["Si", 2.23], ["Si", 2.0], ["Al", 1.88]], "Al_at_the_top": {"neighbours_A": {"Co": [2.36], "Si": [2.41, 2.42, 2.43, 2.53, 2.55, 2.57, 2.66]}, "next_atom_beyond_those_A": 3.32, "Voronoi_volume_A3": 13.6, "Bader_charge_e": 1.92, "moment_muB": -0.0}, "top_over_its_two_ends_eV": {"r²SCAN": [2.11, 0.88]}, "top_over_the_lowest_form_eV": {"r²SCAN": 2.7}}], "lowest_route_in_any_direction": {"hops_in_a_repeat": 8, "repeat_A": 3.76, "highest_hop": 1, "migration_barrier_eV": {"r²SCAN": 2.7, "PBEsol": 2.6, "RPBE": 2.35}}}], "at_the_boundary": [{"defect": "Al in place of Co, with one Co vacancy", "searched": {"PET-MAD": {"starts": 650, "forms": 443, "paths": 452}, "r²SCAN": {"forms": 40, "paths": 15, "further_tops_looked_at": 13}}, "forms": [{"form": "A", "Al": {"height_A": 0.04, "neighbours_A": {"Co": [2.37, 2.37, 2.61], "Si": [2.51, 2.67, 2.67, 2.72, 2.74, 2.77, 2.78]}, "next_atom_beyond_those_A": 3.6, "Voronoi_volume_A3": 15.4, "from_the_nearest_Co_site_A": 2.22}, "antisites": ["Al on Si, 5.6 Å from the empty site"], "atoms_between_sites": ["Si"], "element_of_the_empty_site": "Co", "emptiest_Co_site_before_it_was_emptied": {"height_A": 1.31, "neighbours_A": {"Si": [2.29, 2.31, 2.32, 2.34, 2.35, 2.39, 2.47], "Co": [2.54, 2.62, 2.64, 2.73, 2.73]}, "next_atom_beyond_those_A": 3.49, "Voronoi_volume_A3": 10.9}, "nearest_atom_to_that_site_now_A": 2.1, "Al_to_that_A": 5.55, "host_atoms_well_off_their_sites": 1, "over_the_lowest_form_eV": {"r²SCAN": 0.0}}, {"form": "B", "Al": {"height_A": 2.35, "neighbours_A": {"Co": [2.37, 2.4, 2.43, 2.73], "Si": [2.63, 2.69, 2.69, 2.7, 2.73, 2.74, 2.86]}, "next_atom_beyond_those_A": 3.53, "Voronoi_volume_A3": 14.4, "from_the_nearest_Co_site_A": 2.22}, "antisites": ["Al on Si, 5.7 Å from the empty site"], "atoms_between_sites": ["Si"], "element_of_the_empty_site": "Co", "emptiest_Co_site_before_it_was_emptied": {"height_A": 1.31, "neighbours_A": {"Si": [2.29, 2.31, 2.32, 2.34, 2.35, 2.39, 2.47], "Co": [2.54, 2.62, 2.64, 2.73, 2.73]}, "next_atom_beyond_those_A": 3.49, "Voronoi_volume_A3": 10.9}, "nearest_atom_to_that_site_now_A": 2.14, "Al_to_that_A": 5.74, "host_atoms_well_off_their_sites": 1, "over_the_lowest_form_eV": {"r²SCAN": 0.01}}, {"form": "C", "Al": {"height_A": 0.06, "neighbours_A": {"Co": [2.49], "Si": [2.55, 2.58, 2.59, 2.63, 2.63, 2.64, 2.64, 2.75, 2.82]}, "next_atom_beyond_those_A": 3.49, "Voronoi_volume_A3": 14.7, "from_the_nearest_Co_site_A": 0.13}, "emptiest_Co_site_before_it_was_emptied": {"height_A": 1.31, "neighbours_A": {"Si": [2.29, 2.31, 2.32, 2.34, 2.35, 2.39, 2.47], "Co": [2.54, 2.62, 2.64, 2.73, 2.73]}, "next_atom_beyond_those_A": 3.49, "Voronoi_volume_A3": 10.9}, "nearest_atom_to_that_site_now_A": 2.11, "Al_to_that_A": 6.08, "over_the_lowest_form_eV": {"r²SCAN": 0.05}}, {"form": "D", "Al": {"height_A": 0.07, "neighbours_A": {"Co": [2.38, 2.65, 2.85, 2.92], "Si": [2.42, 2.53, 2.61, 2.64, 2.8, 2.81, 2.82, 2.86]}, "next_atom_beyond_those_A": 3.35, "Voronoi_volume_A3": 14.1, "from_the_nearest_Co_site_A": 2.25}, "emptiest_Co_site_before_it_was_emptied": {"height_A": 1.31, "neighbours_A": {"Si": [2.29, 2.31, 2.32, 2.34, 2.35, 2.39, 2.47], "Co": [2.54, 2.62, 2.64, 2.73, 2.73]}, "next_atom_beyond_those_A": 3.49, "Voronoi_volume_A3": 10.9}, "nearest_atom_to_that_site_now_A": 2.07, "Al_to_that_A": 4.4, "over_the_lowest_form_eV": {"r²SCAN": 0.14}}, {"form": "E", "Al": {"height_A": 0.07, "neighbours_A": {"Si": [2.44, 2.59, 2.6, 2.61, 2.61, 2.71, 2.74, 2.76, 2.84], "Co": [2.59, 2.71]}, "next_atom_beyond_those_A": 3.79, "Voronoi_volume_A3": 14.0, "from_the_nearest_Co_site_A": 0.22}, "emptiest_Co_site_before_it_was_emptied": {"height_A": 0.03, "neighbours_A": {"Si": [2.37, 2.4, 2.43, 2.45, 2.46, 2.49, 2.52, 2.56, 2.58], "Co": [2.73]}, "next_atom_beyond_those_A": 3.63, "Voronoi_volume_A3": 12.2}, "nearest_atom_to_that_site_now_A": 2.35, "Al_to_that_A": 3.69, "host_atoms_well_off_their_sites": 1, "over_the_lowest_form_eV": {"r²SCAN": 1.7}}, {"form": "F", "Al": {"height_A": 0.03, "neighbours_A": {"Co": [2.48], "Si": [2.52, 2.55, 2.58, 2.62, 2.63, 2.7, 2.72, 2.76, 2.83]}, "next_atom_beyond_those_A": 3.87, "Voronoi_volume_A3": 14.8, "from_the_nearest_Co_site_A": 0.31}, "emptiest_Co_site_before_it_was_emptied": {"height_A": 0.07, "neighbours_A": {"Si": [2.4, 2.42, 2.42, 2.43, 2.44, 2.46, 2.53, 2.55, 2.64], "Co": [2.73]}, "next_atom_beyond_those_A": 3.63, "Voronoi_volume_A3": 12.2}, "nearest_atom_to_that_site_now_A": 2.22, "Al_to_that_A": 3.6, "host_atoms_well_off_their_sites": 1, "over_the_lowest_form_eV": {"r²SCAN": 1.74}}, {"form": "G", "Al": {"height_A": 0.03, "neighbours_A": {"Si": [2.55, 2.59, 2.6, 2.61, 2.62, 2.63, 2.65, 2.73, 2.74]}, "next_atom_beyond_those_A": 3.59, "Voronoi_volume_A3": 15.6, "from_the_nearest_Co_site_A": 0.12, "moment_muB": -0.0}, "antisites": ["Co on Si, 4.4 Å from the empty site"], "atoms_between_sites": ["Si"], "element_of_the_empty_site": "Co", "emptiest_Co_site_before_it_was_emptied": {"height_A": 1.31, "neighbours_A": {"Si": [2.29, 2.31, 2.32, 2.34, 2.35, 2.39, 2.47], "Co": [2.54, 2.62, 2.64, 2.73, 2.73]}, "next_atom_beyond_those_A": 3.49, "Voronoi_volume_A3": 10.9}, "nearest_atom_to_that_site_now_A": 2.21, "Al_to_that_A": 2.76, "host_atoms_well_off_their_sites": 2, "over_the_lowest_form_eV": {"r²SCAN": 2.15}}], "main_hops": [{"hop": 1, "between_forms": ["F", "E"], "atoms_that_move_A": [["Al", 3.4]], "Al_at_the_top": {"height_A": 0.44, "neighbours_A": {"Co": [2.17], "Si": [2.22]}, "next_atom_beyond_those_A": 2.55, "Voronoi_volume_A3": 16.5}, "top_over_its_two_ends_eV": {"r²SCAN": [1.39, 1.42]}, "top_over_the_lowest_form_eV": {"r²SCAN": 3.13}}, {"hop": 2, "between_forms": ["C", "G"], "atoms_that_move_A": [["Co", 2.57], ["Co", 2.29], ["Si", 1.82]], "Co_at_the_top": {"height_A": 1.78, "neighbours_A": {"Si": [2.1, 2.1, 2.31, 2.37, 2.38, 2.48], "Co": [2.29]}, "next_atom_beyond_those_A": 2.82, "Voronoi_volume_A3": 12.2}, "top_over_its_two_ends_eV": {"r²SCAN": [3.57, 1.47]}, "top_over_the_lowest_form_eV": {"r²SCAN": 3.61}}], "lowest_route_along_[1-10]": {"highest_hop": 2, "migration_barrier_eV": {"r²SCAN": 3.61, "PBEsol": 3.55, "RPBE": 3.24}}, "lowest_route_along_[33-2]": {"highest_hop": 2, "migration_barrier_eV": {"r²SCAN": 3.61, "PBEsol": 3.55, "RPBE": 3.24}}}], "result": {"in the perfect crystal": {"migration_barrier_eV": {"r²SCAN": 2.7, "PBEsol": 2.6, "RPBE": 2.35}}, "along [1-10]": {"migration_barrier_eV": {"r²SCAN": 3.61, "PBEsol": 3.55, "RPBE": 3.24}}, "along [33-2]": {"migration_barrier_eV": {"r²SCAN": 3.61, "PBEsol": 3.55, "RPBE": 3.24}}, "segregation_energy_eV_negative_if_bound": {"r²SCAN": -2.02, "PBEsol": -1.88, "RPBE": -1.79}, "easiest_top_over_the_lowest_state_in_the_perfect_crystal_eV": {"r²SCAN": 1.59, "PBEsol": 1.67, "RPBE": 1.46}, "easiest_direction_less_the_perfect_crystal_eV": {"r²SCAN": 0.92, "PBEsol": 0.96, "RPBE": 0.89}, "agreement": "The methods agree on the sign. In r²SCAN, PBEsol and RPBE the migration barrier is higher along the boundary. They span 0.07 eV, or 7% of the largest.", "with_the_segregation_energy_counted": {"about": "That difference plus the segregation energy is the change in the activation energy of the flux that this defect carries, while it's dilute and in equilibrium with the perfect crystal. A strongly bound one soon fills its sites, and then gains less. Another defect may carry more.", "easiest_direction_less_the_perfect_crystal_eV": {"r²SCAN": -1.11, "PBEsol": -0.92, "RPBE": -0.89}, "agreement": "The methods agree on the sign. In r²SCAN, PBEsol and RPBE that flux has a lower activation energy along the boundary. They span 0.22 eV, or 20% of the largest."}, "log10_rates": {"about": "The common logarithm of (kT/h) exp(−E/kT), per second, with that migration barrier as E. The prefactor is assumed, and entropies and correlation are left out, so it may be off by a few powers of ten. It's for a defect that is already there.", "at_100_C": {"easiest direction": {"r²SCAN": -35.9, "PBEsol": -35.1, "RPBE": -30.9, "spread": 5.0}, "perfect crystal": {"r²SCAN": -23.6, "PBEsol": -22.2, "RPBE": -18.8, "spread": 4.8}}, "at_400_C": {"easiest direction": {"r²SCAN": -13.9, "PBEsol": -13.4, "RPBE": -11.1, "spread": 2.8}, "perfect crystal": {"r²SCAN": -7.1, "PBEsol": -6.3, "RPBE": -4.4, "spread": 2.7}}}}, "structures": {"of": "Al in place of Co, with one Co vacancy, at the boundary, relaxed in r²SCAN", "cell_A": [[9.3966, 6.233, 0.0], [-5.638, 6.233, 0.0], [0.0, 0.0, 24.167]], "boundary_at_z_A": 12.08, "symbols": "Si Si Si Si Si Si Si Si Si Si Si Si Si Si Si Si Si Si Si Si Co Co Co Co Co Co Si Si Si Si Si Si Si Si Si Si Si Si Si Si Si Si Si Si Si Si Si Si Si Si Si Si Si Si Si Si Si Si Si Si Si Si Si Si Si Si Si Si Si Si Si Si Si Si Si Si Si Si Si Si Si Si Si Si Si Si Si Si Si Si Si Si Si Si Si Si Si Si Si Si Si Si Si Si Si Si Si Si Si Si Si Si Si Si Si Si Si Si Si Si Si Si Si Si Si Si Co Co Co Co Co Co Co Co Co Co Co Co Co Co Co Co Co Co Co Co Co Co Co Co Co Co Co Co Co Co Co Co Co Co Co Co Co Co Co Co Co Co Co Co Co Co Co Co Co Co Co Co Al", "lowest_form_A": [[5.77, 3.02, 0.04], [1.75, 3.0, 0.04], [3.74, 4.72, 1.1], [7.53, 4.78, 1.14], [3.75, 0.21, 1.38], [7.53, 0.15, 1.49], [1.9, 6.19, 22.57], [3.75, 0.09, 22.69], [7.52, 4.69, 23.04], [3.75, 4.53, 23.04], [7.65, 9.26, 0.04], [3.63, 9.23, 0.04], [5.62, 10.95, 1.1], [9.41, 11.02, 1.14], [5.63, 6.44, 1.38], [9.41, 6.39, 1.49], [3.78, 12.42, 22.57], [5.63, 6.33, 22.69], [9.4, 10.92, 23.04], [5.63, 10.76, 23.04], [7.51, 2.23, 22.85], [1.81, 0.6, 24.09], [5.7, 0.65, 24.14], [9.39, 8.46, 22.85], [3.69, 6.83, 24.09], [7.58, 6.89, 24.14], [5.64, 1.79, 2.28], [1.88, 1.76, 2.29], [3.77, 3.48, 3.27], [7.51, 3.48, 3.29], [1.88, 5.18, 4.05], [5.64, 5.19, 4.05], [1.89, 0.63, 4.72], [5.63, 0.63, 4.73], [3.76, 2.3, 5.54], [7.52, 2.31, 5.55], [1.88, 4.01, 6.42], [5.64, 4.04, 6.44], [3.76, 5.71, 7.23], [7.52, 5.7, 7.28], [7.52, 1.17, 7.9], [3.76, 1.16, 7.95], [1.87, 2.84, 8.71], [5.63, 2.87, 8.72], [7.51, 4.6, 9.75], [3.78, 4.53, 9.64], [7.51, 0.09, 10.31], [5.63, 6.16, 10.58], [1.86, 1.55, 10.9], [5.63, 1.67, 10.91], [3.63, 3.21, 12.05], [7.49, 3.27, 12.05], [5.64, 1.64, 13.17], [1.86, 1.52, 13.18], [5.63, 6.14, 13.52], [1.88, 6.3, 13.79], [3.78, 4.49, 14.45], [7.51, 4.57, 14.34], [5.63, 2.82, 15.38], [1.88, 2.78, 15.38], [7.52, 1.12, 16.17], [3.76, 1.1, 16.13], [7.52, 5.63, 16.82], [3.77, 5.63, 16.87], [5.63, 3.96, 17.65], [1.89, 3.94, 17.67], [7.52, 2.22, 18.53], [3.76, 2.21, 18.54], [5.64, 0.53, 19.33], [1.88, 0.53, 19.34], [1.88, 5.07, 20.05], [5.65, 5.07, 20.05], [7.51, 3.4, 20.76], [3.76, 3.36, 20.83], [1.95, 1.63, 21.77], [5.56, 1.65, 21.79], [7.52, 8.03, 2.28], [3.76, 8.0, 2.29], [5.64, 9.71, 3.27], [9.38, 9.71, 3.28], [3.76, 11.41, 4.05], [7.52, 11.42, 4.06], [3.76, 6.86, 4.73], [7.51, 6.87, 4.72], [5.64, 8.54, 5.54], [9.4, 8.54, 5.54], [3.76, 10.27, 6.45], [7.51, 10.26, 6.44], [5.64, 11.93, 7.27], [9.38, 11.94, 7.24], [9.39, 7.38, 7.89], [5.64, 7.4, 7.94], [3.77, 9.11, 8.72], [7.51, 9.07, 8.71], [9.38, 10.7, 9.64], [5.65, 10.79, 9.76], [9.4, 6.1, 10.61], [7.52, 12.38, 10.56], [3.76, 7.92, 10.91], [7.52, 7.81, 10.9], [5.66, 9.46, 12.05], [11.27, 10.99, 12.04], [7.52, 7.8, 13.18], [3.76, 7.9, 13.17], [7.53, 12.35, 13.52], [3.76, 12.32, 13.49], [5.65, 10.76, 14.33], [9.38, 10.66, 14.46], [7.51, 9.02, 15.38], [3.78, 9.05, 15.38], [9.4, 7.31, 16.18], [5.64, 7.34, 16.14], [9.38, 11.87, 16.84], [5.64, 11.85, 16.84], [7.51, 10.18, 17.65], [3.76, 10.19, 17.64], [9.4, 8.45, 18.53], [5.64, 8.44, 18.54], [7.52, 6.76, 19.34], [3.75, 6.76, 19.34], [3.75, 11.3, 20.05], [7.52, 11.3, 20.05], [9.39, 9.63, 20.77], [5.64, 9.59, 20.83], [3.83, 7.86, 21.77], [7.44, 7.88, 21.79], [5.64, 4.11, 2.03], [1.87, 4.04, 2.05], [3.76, 1.2, 3.44], [7.52, 1.2, 3.48], [3.76, 4.61, 5.24], [7.52, 4.62, 5.27], [1.89, 1.71, 6.72], [5.63, 1.74, 6.74], [5.64, 5.16, 8.52], [1.87, 5.13, 8.46], [7.52, 2.32, 9.95], [3.75, 2.27, 9.98], [7.5, 5.66, 12.05], [3.82, 5.81, 12.04], [3.75, 2.23, 14.11], [7.52, 2.29, 14.14], [5.64, 5.1, 15.57], [1.88, 5.08, 15.62], [5.63, 1.66, 17.34], [1.89, 1.64, 17.36], [7.52, 4.53, 18.82], [3.76, 4.5, 18.87], [3.76, 1.07, 20.6], [7.52, 1.08, 20.59], [1.85, 3.91, 22.08], [5.66, 3.96, 22.1], [7.52, 10.34, 2.03], [3.75, 10.28, 2.05], [5.64, 7.43, 3.44], [9.4, 7.43, 3.48], [5.64, 10.84, 5.25], [9.39, 10.84, 5.25], [3.76, 7.97, 6.74], [7.51, 7.96, 6.72], [7.51, 11.37, 8.52], [3.76, 11.38, 8.54], [9.39, 8.4, 9.9], [5.64, 8.49, 9.96], [9.33, 12.02, 12.03], [5.65, 11.84, 12.04], [5.64, 8.46, 14.13], [9.4, 8.38, 14.19], [7.51, 11.32, 15.57], [3.77, 11.32, 15.55], [7.51, 7.88, 17.36], [3.76, 7.89, 17.35], [9.4, 10.75, 18.83], [5.64, 10.74, 18.86], [5.64, 7.3, 20.6], [9.4, 7.31, 20.6], [3.73, 10.14, 22.08], [7.54, 10.2, 22.1], [-0.07, 3.17, 12.05]], "top_of_the_easiest_route_A": [[5.77, 3.02, 0.04], [1.75, 3.0, 0.04], [3.74, 4.72, 1.1], [7.53, 4.78, 1.14], [3.75, 0.21, 1.38], [7.53, 0.15, 1.49], [1.9, 6.19, 22.57], [3.75, 0.09, 22.69], [7.52, 4.69, 23.04], [3.75, 4.53, 23.04], [7.65, 9.26, 0.04], [3.63, 9.23, 0.04], [5.62, 10.95, 1.1], [9.41, 11.02, 1.14], [5.63, 6.44, 1.38], [9.41, 6.39, 1.49], [3.78, 12.42, 22.57], [5.63, 6.33, 22.69], [9.4, 10.92, 23.04], [5.63, 10.76, 23.04], [7.51, 2.23, 22.85], [1.81, 0.6, 24.09], [5.7, 0.65, 24.14], [9.39, 8.46, 22.85], [3.69, 6.83, 24.09], [7.58, 6.89, 24.14], [5.64, 1.8, 2.28], [1.88, 1.77, 2.28], [3.77, 3.49, 3.27], [7.51, 3.49, 3.26], [1.89, 5.19, 4.05], [5.64, 5.21, 4.04], [1.89, 0.67, 4.72], [5.64, 0.65, 4.7], [3.77, 2.33, 5.53], [7.52, 2.35, 5.5], [1.89, 4.08, 6.46], [5.66, 4.03, 6.42], [3.8, 5.72, 7.23], [7.52, 5.79, 7.14], [7.56, 1.08, 7.68], [3.77, 1.19, 7.94], [1.88, 2.87, 8.72], [5.65, 2.8, 8.73], [7.6, 5.13, 9.5], [3.83, 4.46, 9.69], [7.67, -0.7, 10.98], [5.44, 6.3, 10.45], [1.85, 1.72, 10.93], [5.64, 1.79, 11.04], [3.82, 3.17, 12.11], [7.45, 3.02, 12.4], [5.62, 1.42, 13.28], [1.85, 1.58, 13.18], [5.61, 6.14, 13.7], [1.93, 5.99, 13.57], [3.78, 4.42, 14.42], [7.51, 4.33, 14.53], [5.61, 2.72, 15.42], [1.86, 2.75, 15.39], [7.51, 0.99, 16.27], [3.74, 1.05, 16.18], [7.52, 5.62, 16.86], [3.76, 5.58, 16.87], [5.63, 3.9, 17.69], [1.88, 3.9, 17.67], [7.52, 2.19, 18.55], [3.73, 2.18, 18.55], [5.64, 0.5, 19.37], [1.86, 0.5, 19.34], [1.86, 5.05, 20.05], [5.64, 5.06, 20.06], [7.51, 3.38, 20.78], [3.76, 3.34, 20.84], [1.94, 1.62, 21.77], [5.56, 1.64, 21.79], [7.52, 8.04, 2.28], [3.76, 8.0, 2.28], [5.65, 9.73, 3.26], [9.38, 9.73, 3.29], [3.77, 11.44, 4.03], [7.54, 11.44, 4.04], [3.78, 6.89, 4.72], [7.51, 6.9, 4.72], [5.64, 8.58, 5.52], [9.4, 8.57, 5.54], [3.78, 10.32, 6.39], [7.52, 10.31, 6.44], [5.7, 12.01, 7.19], [9.39, 11.92, 7.28], [9.4, 7.52, 7.9], [5.61, 7.45, 7.94], [3.65, 9.25, 8.71], [7.44, 9.15, 8.72], [9.36, 10.86, 9.74], [5.62, 10.85, 9.72], [9.5, 6.33, 10.4], [7.5, 12.38, 10.64], [3.43, 7.92, 10.81], [7.42, 7.9, 10.87], [5.48, 9.55, 12.04], [9.42, 9.51, 12.06], [7.49, 7.79, 13.15], [3.74, 7.71, 13.12], [7.46, 12.29, 13.47], [3.78, 12.39, 13.64], [5.61, 10.73, 14.36], [9.38, 10.73, 14.38], [7.48, 9.02, 15.36], [3.76, 8.96, 15.4], [9.38, 7.3, 16.13], [5.62, 7.29, 16.13], [9.37, 11.81, 16.82], [5.62, 11.82, 16.85], [7.5, 10.17, 17.64], [3.76, 10.14, 17.66], [9.38, 8.42, 18.52], [5.64, 8.42, 18.54], [7.52, 6.75, 19.33], [3.75, 6.73, 19.36], [3.75, 11.29, 20.05], [7.52, 11.28, 20.05], [9.38, 9.62, 20.77], [5.64, 9.58, 20.83], [3.83, 7.86, 21.77], [7.44, 7.88, 21.79], [5.64, 4.11, 2.02], [1.87, 4.05, 2.06], [3.77, 1.21, 3.44], [7.52, 1.21, 3.47], [3.78, 4.63, 5.25], [7.52, 4.63, 5.22], [1.9, 1.79, 6.72], [5.65, 1.73, 6.72], [5.64, 5.15, 8.49], [1.92, 5.13, 8.59], [7.2, 0.97, 9.78], [3.76, 2.21, 10.0], [3.92, 5.5, 12.18], [3.73, 2.13, 14.16], [7.52, 2.0, 14.27], [5.64, 5.02, 15.63], [1.88, 5.01, 15.59], [5.62, 1.6, 17.39], [1.86, 1.61, 17.35], [7.52, 4.5, 18.84], [3.75, 4.47, 18.88], [3.75, 1.05, 20.61], [7.52, 1.06, 20.6], [1.85, 3.91, 22.09], [5.66, 3.96, 22.1], [7.53, 10.34, 2.03], [3.75, 10.28, 2.05], [5.64, 7.45, 3.44], [9.4, 7.46, 3.48], [5.66, 10.88, 5.22], [9.4, 10.87, 5.27], [3.77, 8.03, 6.74], [7.49, 8.03, 6.74], [7.5, 11.42, 8.54], [3.84, 11.52, 8.38], [9.33, 8.58, 9.97], [5.47, 8.55, 9.99], [1.76, 9.43, 10.3], [9.43, 11.85, 12.09], [5.51, 11.94, 12.02], [5.6, 8.47, 14.07], [9.35, 8.46, 14.11], [7.49, 11.29, 15.54], [3.75, 11.26, 15.58], [7.5, 7.87, 17.32], [3.77, 7.84, 17.37], [9.38, 10.73, 18.82], [5.63, 10.72, 18.86], [5.64, 7.29, 20.6], [9.39, 7.3, 20.59], [3.73, 10.14, 22.09], [7.54, 10.19, 22.1], [7.49, 5.44, 11.99]]}, "notes_on_the_results": {"doubts": ["For Al in place of Co, with one Co vacancy, at the boundary: its lowest form has an atom on another element's site, and might come apart. Such forms weren't sought systematically, so other cells may have one that was missed. In r²SCAN, at the relaxations' settings, it lies 0.06 eV under the lowest relaxed form with none, from which its barriers would be that much lower. The relaxed hops of its routes don't pass that form, so its barriers assume equilibrium between the forms, and leaving it may take more.", "For Al in place of Co, with one Co vacancy, at the boundary: its route along [1-10] passes a form with an atom on another element's site, and such routes weren't sought systematically.", "For Al in place of Co, with one Co vacancy, at the boundary: its route along [33-2] passes a form with an atom on another element's site, and such routes weren't sought systematically.", "For Al in place of Co, with one Co vacancy, at the boundary: its highest hop along [1-10] moves 3 atoms at once, by 6.7 Å in all, in a cell only 8.4 Å wide, so its barrier may depend on that width.", "For Al in place of Co, with one Co vacancy, at the boundary: its highest hop along [33-2] moves 3 atoms at once, by 6.7 Å in all, in a cell only 8.4 Å wide, so its barrier may depend on that width.", "For Al in place of Co, with one Co vacancy, in the perfect crystal: its lowest form has an atom on another element's site, and might come apart. Such forms weren't sought systematically, so other cells may have one that was missed. In r²SCAN, at the relaxations' settings, it lies 0.58 eV under the lowest relaxed form with none, from which its barriers would be that much lower.", "For Al in place of Co, with one Co vacancy, in the perfect crystal: its route in any direction passes a form with an atom on another element's site, and such routes weren't sought systematically.", "For Al in place of Co, with one Co vacancy, in the perfect crystal: its highest hop in any direction moves 4 atoms at once, by 8.3 Å in all, in a cell only 10.6 Å wide, so its barrier may depend on that width."]}, "run_times": ["search for forms and paths on the learned potential PET-MAD (179 atoms): 14,150 s on 16 vCPUs (AMD EPYC).", "r²SCAN relaxations of forms, paths and saddles in the DFT code, 14 runs (179 atoms): 15 to 204 s each on one H100.", "force constants on the learned potential PET-MAD, from which DFT's optimiser starts, 12 runs (179 atoms): 68 to 622 s each on 8 vCPUs (AMD EPYC, Intel Xeon).", "search for forms and paths on the learned potential PET-MAD, 13 runs (95 to 179 atoms): 2 to 3,510 s each on 8 vCPUs (AMD EPYC, Intel Xeon).", "r²SCAN single point, with a search for lower electronic states, in the DFT code, 17 runs (95 to 180 atoms): 40 to 91 s each on one H100.", "PBEsol stresses of the perfect crystal, for its lattice, in the DFT code (3 atoms): 6 s on 16 vCPUs (AMD EPYC).", "PBEsol single point, with a search for lower electronic states, in the DFT code, 12 runs (179 to 180 atoms): 22 to 26 s each on one H100.", "RPBE stresses of the perfect crystal, for its lattice, in the DFT code (3 atoms): 6 s on 16 vCPUs (AMD EPYC).", "RPBE single point, with a search for lower electronic states, in the DFT code, 11 runs (179 atoms): 23 to 29 s each on one H100.", "RPBE single point, with a search for lower electronic states, in the DFT code (180 atoms): 26 s on one H200.", "r²SCAN relaxations of forms, paths and saddles in the DFT code, 5 runs (95 atoms): 149 to 954 s each on 8 vCPUs (AMD EPYC, AMD EPYC 9755, Intel Xeon).", "r²SCAN single point, with a search for lower electronic states, in the DFT code, 4 runs (95 to 96 atoms): 340 to 562 s each on 8 vCPUs (AMD EPYC, AMD EPYC 9755).", "r²SCAN single point, with a search for lower electronic states, in the DFT code, in which at least one calculation stopped for want of memory (95 atoms): 430 s on 8 vCPUs (AMD EPYC).", "PBEsol single point, with a search for lower electronic states, in the DFT code, 3 runs (95 to 96 atoms): 149 to 227 s each on 8 vCPUs (AMD EPYC, AMD EPYC 9755).", "RPBE single point, with a search for lower electronic states, in the DFT code, 3 runs (95 to 96 atoms): 137 to 293 s each on 8 vCPUs (AMD EPYC, AMD EPYC 9755)."]}